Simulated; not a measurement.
{"material": "F-43m AlAs(100) on Fm-3m CaS(100)", "family": "junctions of semiconductors and insulators", "design": {"substrate": "CaS", "film": "AlAs", "fit": 1}, "method": "One abrupt interface between two stoichiometric slabs in vacuum, at 0 K, with the film strained to the substrate. Indices are on the axes of each space group's standard setting. Each crystal was relaxed beforehand in r²SCAN+rVV10 in VASP. The learned potential PET-MAD ranked its faces and endings, and with D3 chose the arrangement, and but for magnetic metals and some other magnets set the film's thinning and inner displacements and each slab's far face, which DFT holds as they are. r²SCAN+rVV10 in our DFT code (PAW, 480 eV, dipole correction) relaxed up to 6 Å on each side of the interface, and the same atoms of each slab alone, for up to three pairs of endings. The values are those of the pair with the highest work of separation less the cost of its two cuts, which is the potential's less what the bare slabs gain in DFT. Band edges are those of the unstrained bulk crystals in HSE06, plus any spin–orbit shift from r²SCAN in VASP, lined up by the atoms' potentials in each slab's middle, and followed to the interface along any field there.", "check_against_measurements": {"summary": "The valence offsets were compared with published measurements on 103 pairs, whatever face was measured, and the conduction offsets on 40, many of them derived from measured gaps. They were 0.91 and 0.93 eV off (root mean square). Half of the valence offsets were within 0.38 eV, but 19 missed by over 1 eV, and the worst by 3.9 eV. Sorted afterwards, those with a face that is said to be made neutral by a partly filled plane, or with a warning of a field, did no better than predicting no change, and those with a gap of over 6 eV were about 1.2 eV off. The work and the dipole are unchecked. About a fifth of the library was added after this comparison: most of its magnets, ordered alloys and semimetals, every crystal of over 24 atoms, and those with Pr, Nd or a noble gas.", "properties": {"valence offset": {"bar": "missed, with a mean error in a change of 0.92 eV, against a bar of 0.35 and 1.76 for predicting no change", "least_change_taken_as_resolved": "0.95 eV"}, "conduction offset": {"bar": "missed, with a mean error in a change of 0.70 eV, against a bar of 0.35 and 1.42 for predicting no change", "least_change_taken_as_resolved": "0.95 eV"}}}, "known_limit": "Our DFT code often warns that a k-mesh, which is shifted off Γ, lacks the crystal's symmetry. For 107 bulk crystals with that warning, the HSE06 gaps were within 0.1 eV of VASP's. Its effect on the slabs is untested.", "warnings": ["Nothing tests how far the two crystals would react in time, or whether this interface could be grown. Other faces, endings or oxygen contents can give very different values."], "caution": "Some of these results are doubtful; see the notes after them.", "substrate": {"formula": "CaS", "space_group": "Fm-3m", "lattice_lengths_A": [5.684, 5.684, 5.684], "face": "(100)", "cells_in_the_ending": 1, "outer_planes_before_relaxing": "CaS, CaS at 2.8 Å", "on_the_relaxed_bare_face": "each element's outermost atom lies at a depth of 0.0 Å for S and 0.1 Å for Ca", "hse06_gap_eV": 3.4, "r2scan_rvv10_gap_without_spin_orbit_coupling_eV": 2.75, "spin_orbit_coupling_included": false, "bare_ionisation_energy_eV": 5.45, "bare_electron_affinity_eV": 2.06}, "film": {"formula": "AlAs", "space_group": "F-43m", "lattice_lengths_A": [5.667, 5.667, 5.667], "face": "(100)", "cells_in_the_ending": 2, "outer_planes_before_relaxing": "Al, As₂ at 1.4 Å, Al₂ at 2.8 Å", "on_the_relaxed_bare_face": "each element's outermost atom lies at a depth of 0.0 Å for As and 0.1 Å for Al", "note": "The lattice lengths are the unstrained crystal's, and the bare levels the strained film's.", "hse06_gap_eV": 1.98, "r2scan_rvv10_gap_without_spin_orbit_coupling_eV": 1.76, "spin_orbit_coupling_included": true, "bare_ionisation_energy_eV": 5.76, "bare_electron_affinity_eV": 3.78}, "fit": "2 cells of AlAs(100) on 2 of CaS(100), with [001] along [001], in 32.3 Å² and 56 atoms; the film is strained by +0.3% and +0.3% in the plane and −0.3% along its normal", "values": {"valence_offset_eV": 1.68, "conduction_offset_eV": 0.26, "work_of_separation_J_per_m2": 0.95, "shortest_distance_across_A": 2.38, "interface_dipole_eV": 1.99, "alignment": "staggered (type II), with the lower conduction edge in CaS and the higher valence edge in AlAs"}, "standard_errors": {}, "definitions": {"valence_offset_eV": "The film's valence edge less the substrate's.", "conduction_offset_eV": "The film's conduction edge less the substrate's.", "work_of_separation_J_per_m2": "The energy to part the interface into two relaxed slabs, with the film still strained.", "shortest_distance_across_A": "The shortest distance between an atom of the substrate and one of the film.", "interface_dipole_eV": "How far joining raises the film's levels against the substrate's, from where a common vacuum level puts them."}, "search": ["the learned potential PET-MAD, with D3's dispersion, relaxed 32 placings of 2 pairs of endings, and has a work of separation of 0.96 J/m² for this one", "CaS ends, before relaxing and in one cell of its face, in CaS, CaS at 2.8 Å", "AlAs(100) is made neutral by a partly filled outer plane, and ends, before relaxing and in 2 cells of its face, in Al, As₂ at 1.4 Å, Al₂ at 2.8 Å"], "other_endings": ["in the same DFT with AlAs ending in As, Al₂ at 1.4 Å, As₂ at 2.8 Å, which ranks 0.93 J/m² behind: valence offset −0.75 eV, conduction offset −2.16 eV, dipole +0.47 eV and work of separation 0.32 J/m², with a bare ionisation energy of 6.67 eV for AlAs and As–Ca nearest across (its joined cell's furthest atom, of Al, moved 0.56 Å; less sure, for states deep in a bare slab's gap)"], "bonding": "shortest distance across 2.38 Å (Al–S, the film's atom first); contacts within 1.17 times their covalent radii and 0.7 Å of both atoms' shortest: Al–S 3.1 per nm² at 2.38 Å, As–Ca 6.2 per nm² at 3.00 Å", "structure": {"cell_A": [[4.019, 4.019, 0.0], [-4.019, 4.019, 0.0], [0.0, 0.0, 50.4]], "symbols": "Ca S Ca S Ca S Ca S Ca S Ca S Ca S Ca S Ca S Ca S Ca S Ca S Ca S Ca S Al As As Al Al As As Al Al As As Al Al As As Al Al As As Al Al As As Al Al As As Al", "substrate_atoms": 28, "positions_from_the_learned_potential_A": [[-4.02, 4.02, 6.75], [-2.01, 6.03, 6.67], [-2.01, 6.03, 9.51], [0.0, 8.04, 9.55], [0.0, 0.0, 12.37], [2.01, 2.01, 12.37], [2.01, 2.01, 15.21], [0.0, 0.0, 15.21], [0.0, 0.0, 18.05], [-2.01, 6.03, 18.05], [1.98, 2.01, 20.9], [-0.0, 8.01, 20.9], [-0.01, 7.94, 23.74], [1.91, 2.01, 23.64], [0.0, 4.02, 6.75], [-2.01, 2.01, 6.67], [-2.01, 2.01, 9.51], [0.0, 4.02, 9.55], [-0.0, 4.02, 12.37], [-2.01, 2.01, 12.37], [2.01, 6.03, 15.21], [-0.0, 4.02, 15.21], [-0.0, 4.02, 18.05], [-2.01, 2.01, 18.05], [-1.98, 2.01, 20.86], [-0.0, 4.05, 20.9], [-0.01, 4.12, 23.73], [-1.93, 2.01, 23.9], [1.51, 4.03, 43.56], [-0.78, 4.03, 43.72], [3.8, 4.03, 43.73], [-0.5, 6.04, 42.26], [-0.5, 2.02, 42.26], [1.51, 2.03, 40.81], [1.51, 6.02, 40.82], [1.51, 4.02, 39.41], [-2.51, 4.02, 39.41], [-0.5, 4.02, 38.0], [3.52, 4.02, 38.0], [-0.5, 6.03, 36.58], [-0.5, 2.01, 36.58], [1.51, 2.01, 35.17], [1.51, 6.03, 35.17], [1.51, 4.02, 33.76], [-2.51, 4.02, 33.76], [-0.5, 4.02, 32.34], [3.52, 4.02, 32.34], [-0.48, 6.03, 30.93], [-0.52, 2.01, 30.94], [1.5, 2.01, 29.57], [1.51, 6.03, 29.49], [1.48, 3.97, 28.11], [-2.53, 4.07, 28.11], [-0.51, 4.24, 26.68], [3.51, 3.81, 26.68], [-0.94, 2.01, 26.05]], "relaxed_positions_A": [[-4.02, 4.02, 6.75], [-2.01, 6.03, 6.67], [-2.01, 6.03, 9.51], [0.0, 8.04, 9.55], [0.0, 0.0, 12.37], [2.01, 2.01, 12.37], [2.01, 2.01, 15.21], [0.0, 0.0, 15.21], [0.0, 0.0, 18.05], [-2.01, 6.03, 18.05], [1.98, 2.01, 20.9], [-0.0, 8.01, 20.89], [-0.0, 7.94, 23.73], [1.91, 2.01, 23.63], [0.0, 4.02, 6.75], [-2.01, 2.01, 6.67], [-2.01, 2.01, 9.51], [0.0, 4.02, 9.55], [0.0, 4.02, 12.37], [-2.01, 2.01, 12.37], [2.01, 6.03, 15.21], [0.0, 4.02, 15.21], [0.0, 4.02, 18.05], [-2.01, 2.01, 18.05], [-1.98, 2.01, 20.87], [-0.0, 4.05, 20.89], [-0.0, 4.12, 23.73], [-1.93, 2.01, 23.88], [1.51, 4.03, 43.58], [-0.78, 4.03, 43.74], [3.8, 4.03, 43.75], [-0.5, 6.04, 42.28], [-0.5, 2.02, 42.28], [1.51, 2.03, 40.83], [1.51, 6.02, 40.83], [1.51, 4.02, 39.43], [-2.51, 4.02, 39.43], [-0.5, 4.02, 38.01], [3.52, 4.02, 38.01], [-0.5, 6.03, 36.6], [-0.5, 2.01, 36.6], [1.51, 2.01, 35.19], [1.51, 6.03, 35.19], [1.51, 4.02, 33.78], [-2.51, 4.02, 33.78], [-0.5, 4.02, 32.36], [3.52, 4.02, 32.36], [-0.48, 6.03, 30.95], [-0.52, 2.01, 30.95], [1.51, 2.01, 29.58], [1.51, 6.03, 29.5], [1.48, 3.97, 28.12], [-2.54, 4.07, 28.12], [-0.51, 4.24, 26.68], [3.51, 3.8, 26.68], [-0.95, 2.01, 26.06]], "largest_force_eV_per_A": 0.021}, "notes_on_the_results": {"warnings": ["AlAs's bare levels, and so the dipole, are those of its partly filled plane, and may be far from a real surface's. So may the line-up, where the crystals hardly bond.", "Alone, the slab of AlAs has rearranged, moving an atom of Al by 1.4 Å. Its bare levels are that slab's, and the work is measured against it."]}, "run_times": ["structure search with the learned potential PET-MAD and D3 (56 atoms): 106 s on 16 vCPUs (AMD EPYC).", "r²SCAN+rVV10 potentials and edges of a bulk crystal in our DFT code, 2 runs (2 atoms): 4 s each on 16 vCPUs (AMD EPYC).", "HSE06 band edges of a bulk crystal in our DFT code, 2 runs (2 atoms): 6 to 10 s each on 16 vCPUs (AMD EPYC, Intel Xeon).", "r²SCAN+rVV10 relaxation of a slab in our DFT code, 5 runs (28 to 56 atoms): 27 to 194 s each on 16 vCPUs (AMD EPYC, Intel Xeon).", "r²SCAN+rVV10 single point of a slab in our DFT code, 5 runs (28 to 56 atoms): 9 to 92 s each on 16 vCPUs (AMD EPYC, Intel Xeon)."]}